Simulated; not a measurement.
{"film": "amorphous InGaZnO₄ (cooled at 270 K/ps)", "defect": "one H in an oxygen vacancy", "series": "Single H atoms in oxygen vacancies in amorphous InGaZnO₄ (cooled at 270 K/ps), from site to site", "method": "Plane-wave PAW DFT in our DFT code, at the one k-point (¼, ¼, ¼) and at the film's own fixed lattice. r²SCAN found the structures, with the middle of a smooth cutoff at 330 eV in the searches and then at 540 eV. HSE06, DD-PBE0 and HISS are single points at those structures, at 510 eV. DD-PBE0 has 1/ε∞ = 0.279 of exact exchange, by the film's calculated ε∞, and HISS is a double range-separated hybrid. An even number of electrons was relaxed without spin, and then tested for a lower magnetic state in r²SCAN, but in the hybrids only at saddles with a narrow gap. \"HSE06, relaxed\" is no single point, but has each structure converged again in HSE06. At each charge DFT relaxed starting structures about the site, and for a full shell that stayed there a learned potential proposed more. The lowest form at the site was taken, which needn't be the lowest in the cell. Where hops were searched, it then settled, step by step, into any lower minimum that it reaches with its electrons kept, either over less than 0.2 eV or, if that minimum is no hop away, by a way no higher than its lowest hop. Values are for the settled form unless they say otherwise. Only forms with the H on metal were searched, and a hydroxyl beside trapped electrons may lie lower. Further electrons count as the defect's if a metal within 4.2 Å of the H has a good share of them, so their trap may be a new bond beside it. Some starts at −1 moved metals or an O by 1 to 3 Å to make room for one, and how fast such a form arises is unknown. The learned potential followed up only the first round of those starts, and only where that gave a new or lower form. A hop moves an O or H by over 1.5 Å to another site, or changes what an H is bonded to. It keeps any trapped electrons at every minimum and saddle on its way, and in r²SCAN has a barrier back of at least 0.15 eV. Its barrier is r²SCAN's highest saddle over the start, with no zero-point energy or correction for images. Where it has several, those within 0.1 eV of that one were tested too, and some lower ones, as where its prefactor is large. Its rate adds the waiting time over any of them that lengthens the wait by a quarter or more in some method. An untested one may still be the slowest. A rate is along that one way, and counts no time in any minimum but the start. A hop's end may fall further. A single hop may be undone, so these aren't the activation energies of diffusion. Climbing-image nudged elastic bands (NEBs) ran towards the likeliest neighbouring minima. A saddle was sought at each hump, and any that converged was relaxed down both sides, until saddles, or NEBs with no hump, joined the two ends, or a few rounds had run. The lowest hops found are given, with each sort of end in turn. Rates are from harmonic transition-state theory with quantum modes and no thermal expansion, times Skodje and Truhlar's tunnelling factor for a parabolic barrier. A prefactor is one saddle's rate divided by exp(−barrier/kT), so it includes the zero-point energy, which the barrier leaves out. Every method's rate has r²SCAN's prefactor, in which any other mode within 15 cm⁻¹ of zero counts as 15. The modes are the whole cell's, at the lower cutoff. Structures and charges are r²SCAN's. In, Ga and Zn count as bonded to O within 2.65, 2.35 and 2.5 Å, and to H within 2.45, 2.2 and 2.25. A bond to O is broken or made if it passes that by 0.15 Å on both sides. Coordinates are in Å from the O, the vacant site, the H or the middle of two H.", "film's_making": "The film is modelled by 8 cubic, periodic and stoichiometric cells of 168 atoms, with no surface and no hydrogen of their own. A learned potential cooled each from a melt, at 270 K/ps from 1,900 to 700 K, at no pressure. r²SCAN relaxed the cells to zero pressure, though a cube keeps a shear stress of about 1 GPa, and aged them: it put a vacancy (neutral, and +2) or a proton at each O, or a hydride beside each metal atom, relaxed, undid that and relaxed again, and kept any form that was over 0.04 eV lower with no O–O or metal–metal bond. A wider search can still find lower ones. A sputtered or ALD film isn't made so, and its structure may differ.", "known_errors": "At 34 sites r²SCAN's search was repeated with twice the effort and another seed. Of their 50 lowest barriers, 37 stayed within 0.05 eV. The rest moved by a median of 24%, and three several-fold, mostly as the defect began in another form. At the full cutoff and with opposite finite differences, 12 hops' r²SCAN prefactors moved by 0.08 of a decade (root mean square; 20%), but the harmonic approximation itself wasn't tested. Converged again in cells eight times as large, in r²SCAN at the lower cutoff, 61 barriers moved by 0.10 eV (root mean square; 12% of their mean), and most where the defect rearranges the film widely. Nine more had saddles whose filled level lay over r²SCAN's conduction edge or within 0.3 eV of it, and at least four of those ionised. Even with their electrons kept at the defect, the nine fell by 25% on average (17% in HSE06 at those structures), and two by over 75%. At the same structures, 31 r²SCAN barriers differed in VASP by 0.05 eV (root mean square; 6%). Against the RPA at the same structures, 36 barriers of defects with H were on average 12% lower in r²SCAN, and 7 to 8% in HSE06 and DD-PBE0, while HISS's scattered by 12%. For 24 of bare vacancies, the root mean square difference was 5% in HSE06 and DD-PBE0, 10% in r²SCAN and 14% in HISS.", "lab_check": "We found no measured barrier or rate that is known to be this defect's, so these values are unchecked. Models of films' anneals and transistors' drift that were built on like calculations have missed their tests against measurements.", "cell": {"atoms": "In24 Ga24 Zn24 O96", "side_Å": 12.9, "film's_density_g/cm³": 5.75}, "site": "cell 7, site 145 (In2GaZn), an O that was chosen at random, apart from its cell's others", "charges": [{"charge": "+1", "start": {"vacant_O_site_in_the_perfect_film": {"its_metals_(and_how_many_O_each_has)": "Ga at 1.88 Å (4 O), In at 2.08 Å (5 O), Zn at 2.28 Å (5 O), In at 2.36 Å (6 O)", "Bader_charge_e": -1.3, "electron's_potential_energy_over_the_mean_at_O_eV": -0.34}, "hydrogen_is": "H on metal", "hydrogen": [{"nearest_O_Å": 2.55, "its_metals": "In at 1.78 Å (4 O), Zn at 1.80 Å (4 O)", "Bader_charge_e": -0.4}]}, "search": "48 relaxations at neighbouring places, 20 NEBs and 27 saddles", "hops": [{"hop": "from H on metal to a hydroxyl", "saddles_on_the_way": 1, "H_moves_Å": [1.87], "film's_change": {"furthest_move": "Zn by 0.97 Å", "move_over_0.5_Å": "1 Zn and 1 Ga", "bonds_broken": "1 Ga–O and 2 Zn–O", "bonds_made": "1 Ga–O"}, "saddle": {"its_unstable_mode_moves_most": "H", "hydrogen": [{"nearest_O_Å": 1.337, "next_O_Å": 2.55, "between_those_O_Å": 2.72, "nearest_O's_metals": "Ga at 1.90 Å (4 O), Ga at 1.94 Å (4 O), Zn at 2.10 Å (4 O)", "its_metals": "Zn at 1.95 Å (4 O), In at 2.14 Å (4 O)", "Bader_charge_e": 0.06}], "atoms_within_3.5_Å_of_the_moving_H_xyz": "H 0.00 0.00 0.00; O 1.08 -0.59 -0.52; Zn -1.14 0.97 -1.25; In -1.00 0.44 1.84; Ga 0.88 -1.94 0.80; Ga 2.25 0.96 -0.50; O 0.87 2.01 -1.29; O 0.62 -1.05 2.39; O -1.73 -0.81 -1.90; O -0.70 -2.73 0.38; Zn 1.17 -1.54 -2.39; O 2.48 1.48 1.22; Ga -1.58 -2.65 -1.25; Zn 1.04 2.77 1.78", "imaginary_wavenumber_cm⁻¹": 1292}, "end": {"hydrogen_is": "a hydroxyl", "hydrogen": [{"nearest_O_Å": 0.979, "next_O_Å": 2.4, "between_those_O_Å": 2.79, "nearest_O's_metals": "Ga at 1.96 Å (4 O), Ga at 2.03 Å (4 O), Zn at 2.17 Å (4 O)", "Bader_charge_e": 0.54}], "trapped_electrons": {"of_the_highest_filled_level": "Zn with 2 O has 20% (and gains 0.59 e), In with 4 O has 18% (and gains 0.56 e)", "closest_of_those_metals": "Zn–In at 2.58 Å, against 3.55 in the perfect film"}}, "end_over_the_start_eV": {"r²SCAN": 0.64, "HSE06": 0.61, "DD-PBE0": 0.64, "HISS": 0.78, "HSE06, relaxed": 0.6}, "barrier_eV": {"r²SCAN": 1.17, "HSE06": 1.23, "DD-PBE0": 1.29, "HISS": 1.51, "HSE06, relaxed": 1.23}, "barrier's_range_across_methods": {"eV": 0.34, "percent_of_their_mean": 27}, "zero-point_change_eV": -0.08, "rates": {"100 °C": {"prefactor_THz": 580.0, "log10_of_the_rate_per_second": {"r²SCAN": -1.0, "HSE06": -1.9, "DD-PBE0": -2.6, "HISS": -5.7, "HSE06, relaxed": -1.9}, "range_in_decades": 4.6, "H's_rate_over_D's": 3.8}, "250 °C": {"prefactor_THz": 180.0, "log10_of_the_rate_per_second": {"r²SCAN": 3.0, "HSE06": 2.4, "DD-PBE0": 1.9, "HISS": -0.3, "HSE06, relaxed": 2.4}, "range_in_decades": 3.3, "H's_rate_over_D's": 2.2}, "400 °C": {"prefactor_THz": 120.0, "log10_of_the_rate_per_second": {"r²SCAN": 5.3, "HSE06": 4.8, "DD-PBE0": 4.5, "HISS": 2.7, "HSE06, relaxed": 4.9}, "range_in_decades": 2.6, "H's_rate_over_D's": 1.8}}}, {"hop": "from H on metal to a hydroxyl", "saddles_on_the_way": 2, "H_moves_Å": [3.33], "film's_change": {"furthest_move": "Zn by 0.92 Å", "move_over_0.5_Å": "1 Zn, 1 O, 1 Ga and 1 In", "bonds_broken": "2 In–O, 1 Ga–O and 2 Zn–O", "bonds_made": "1 In–O, 1 Ga–O and 1 Zn–O"}, "saddle": {"its_unstable_mode_moves_most": "H", "hydrogen": [{"nearest_O_Å": 1.408, "next_O_Å": 2.34, "between_those_O_Å": 2.53, "nearest_O's_metals": "Ga at 1.84 Å (4 O), In at 2.25 Å (6 O), In at 2.30 Å (6 O), In at 2.51 Å (4 O)", "its_metals": "In at 1.86 Å (4 O), Zn at 1.88 Å (3 O)", "Bader_charge_e": -0.02}], "atoms_within_3.5_Å_of_the_moving_H_xyz": "H 0.00 0.00 0.00; O -0.66 0.96 0.79; In 0.68 -1.08 1.35; Zn 0.94 -0.76 -1.44; O -0.85 1.36 -1.70; Ga -0.15 2.37 -0.26; In -2.54 0.71 -0.52; O -0.81 -1.00 2.76; O 1.98 0.25 2.31; O 1.65 2.57 -0.23; Zn 2.64 1.40 0.93; O 2.45 0.64 -2.01; O -0.02 -2.02 -2.58; In -1.42 1.01 2.91", "imaginary_wavenumber_cm⁻¹": 1251}, "end": {"hydrogen_is": "a hydroxyl", "hydrogen": [{"nearest_O_Å": 1.015, "next_O_Å": 1.47, "between_those_O_Å": 2.45, "nearest_O's_metals": "Ga at 1.84 Å (4 O), In at 2.22 Å (6 O), In at 2.32 Å (4 O)", "Bader_charge_e": 0.6}], "trapped_electrons": {"of_the_highest_filled_level": "In with 4 O has 24% (and gains 0.68 e), Zn with 3 O has 21% (and gains 0.43 e)", "closest_of_those_metals": "In–Zn at 2.58 Å, against 3.55 in the perfect film"}}, "end_over_the_start_eV": {"r²SCAN": 0.44, "HSE06": 0.27, "DD-PBE0": 0.28, "HISS": 0.34, "HSE06, relaxed": 0.27}, "barrier_eV": {"r²SCAN": 1.47, "HSE06": 1.5, "DD-PBE0": 1.54, "HISS": 1.74, "HSE06, relaxed": 1.5}, "barrier's_range_across_methods": {"eV": 0.27, "percent_of_their_mean": 18}, "zero-point_change_eV": -0.06, "rates": {"100 °C": {"prefactor_THz": 240.0, "log10_of_the_rate_per_second": {"r²SCAN": -5.4, "HSE06": -5.8, "DD-PBE0": -6.5, "HISS": -9.1, "HSE06, relaxed": -5.8}, "range_in_decades": 3.7, "H's_rate_over_D's": 3.4}, "250 °C": {"prefactor_THz": 87.0, "log10_of_the_rate_per_second": {"r²SCAN": -0.2, "HSE06": -0.5, "DD-PBE0": -0.9, "HISS": -2.8, "HSE06, relaxed": -0.5}, "range_in_decades": 2.6, "H's_rate_over_D's": 2.0}, "400 °C": {"prefactor_THz": 61.0, "log10_of_the_rate_per_second": {"r²SCAN": 2.8, "HSE06": 2.6, "DD-PBE0": 2.2, "HISS": 0.8, "HSE06, relaxed": 2.6}, "range_in_decades": 2.1, "H's_rate_over_D's": 1.7}}}, {"hop": "H moves among the metals", "saddles_on_the_way": 1, "H_moves_Å": [3.62], "film's_change": {"furthest_move": "Zn by 1.72 Å", "move_over_0.5_Å": "1 Zn, 2 O and 2 Ga", "bonds_broken": "1 Ga–O and 1 Zn–O", "bonds_made": "1 Ga–O and 1 Zn–O"}, "saddle": {"its_unstable_mode_moves_most": "H", "hydrogen": [{"nearest_O_Å": 2.227, "its_metals": "Ga at 1.70 Å (4 O), Ga at 1.85 Å (5 O), Zn at 2.15 Å (3 O)", "Bader_charge_e": -0.48}], "atoms_within_3.5_Å_of_the_moving_H_xyz": "H 0.00 0.00 0.00; Ga -0.91 0.55 1.33; Ga 1.32 1.28 -0.14; Zn -0.94 -1.80 -0.70; O -2.17 -0.48 0.00; O 2.29 -0.36 -0.28; O 0.75 1.27 1.81; O -0.64 -0.62 -2.20; Zn 1.41 -0.72 -2.06; O 0.05 2.83 -0.41; O 1.46 1.35 -2.21; O -1.49 -0.81 2.47; Ga -2.51 0.39 -1.65; O -2.08 1.92 1.65; Zn 1.77 0.06 2.85", "imaginary_wavenumber_cm⁻¹": 196}, "end": {"hydrogen_is": "H on metal", "hydrogen": [{"nearest_O_Å": 2.239, "its_metals": "Ga at 1.67 Å (4 O), Ga at 1.71 Å (5 O)", "Bader_charge_e": -0.47}]}, "end_over_the_start_eV": {"r²SCAN": 1.93, "HSE06": 1.86, "DD-PBE0": 1.85, "HISS": 1.82, "HSE06, relaxed": 1.86}, "barrier_eV": {"r²SCAN": 2.28, "HSE06": 2.23, "DD-PBE0": 2.24, "HISS": 2.27, "HSE06, relaxed": 2.23}, "barrier's_range_across_methods": {"eV": 0.06, "percent_of_their_mean": 2}, "zero-point_change_eV": 0.02, "rates": {"100 °C": {"prefactor_THz": 6.1, "log10_of_the_rate_per_second": {"r²SCAN": -18.0, "HSE06": -17.4, "DD-PBE0": -17.5, "HISS": -17.9, "HSE06, relaxed": -17.3}, "range_in_decades": 0.8, "H's_rate_over_D's": 1.1}, "250 °C": {"prefactor_THz": 7.6, "log10_of_the_rate_per_second": {"r²SCAN": -9.1, "HSE06": -8.6, "DD-PBE0": -8.7, "HISS": -9.0, "HSE06, relaxed": -8.6}, "range_in_decades": 0.5, "H's_rate_over_D's": 1.1}, "400 °C": {"prefactor_THz": 8.3, "log10_of_the_rate_per_second": {"r²SCAN": -4.2, "HSE06": -3.8, "DD-PBE0": -3.9, "HISS": -4.1, "HSE06, relaxed": -3.8}, "range_in_decades": 0.4, "H's_rate_over_D's": 1.1}}}]}], "note_on_the_runs": "A run of rough relaxations has up to four, with the time of all and the steps of the longest.", "run_times": ["rough r²SCAN relaxations of a search, in our DFT code, 15 runs (168 atoms): 245 to 638 s each on 8 vCPUs (AMD EPYC).", "rough r²SCAN bands, with their saddles and descents, in our DFT code, 20 runs (168 atoms): 263 to 2,379 s each on 8 vCPUs (AMD EPYC).", "r²SCAN saddle search and single point, in our DFT code, 3 runs (168 atoms): 250 to 291 s each on 8 vCPUs (AMD EPYC).", "single points in HSE06, DD-PBE0, HISS, with the search for lower states, in our DFT code, 6 runs (168 atoms): 37 to 50 s each on one H200.", "HSE06 saddle search and single point, in our DFT code, 3 runs (168 atoms): 29 to 46 s each on one H200.", "r²SCAN relaxation and single point, in our DFT code, 3 runs (168 atoms): 161 to 225 s each on 8 vCPUs (AMD EPYC).", "HSE06 relaxation and single point, in our DFT code, 3 runs (168 atoms): 24 to 26 s each on one H200.", "the whole cell's rough r²SCAN force constants, by finite differences, in our DFT code, 4 runs (168 atoms): 174 to 177 s each on one H200."]}